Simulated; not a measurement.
{"material": "F-43m BeTe(110) on Fd-3m La₂Hf₂O₇(110)", "family": "junctions of semiconductors and insulators", "design": {"substrate": "La2Hf2O7", "film": "BeTe", "fit": 1}, "method": "One abrupt interface between two stoichiometric slabs in vacuum, at 0 K, with the film strained to the substrate. Indices are on the axes of each space group's standard setting. Each crystal was relaxed beforehand in r²SCAN+rVV10 in VASP. The learned potential PET-MAD ranked its faces and endings, and with D3 chose the arrangement, and but for magnetic metals and some other magnets set the film's thinning and inner displacements and each slab's far face, which DFT holds as they are. r²SCAN+rVV10 in our DFT code (PAW, 480 eV, dipole correction) relaxed up to 6 Å on each side of the interface, and the same atoms of each slab alone, for up to three pairs of endings. The values are those of the pair with the highest work of separation less the cost of its two cuts, which is the potential's less what the bare slabs gain in DFT. Band edges are those of the unstrained bulk crystals in HSE06, plus any spin–orbit shift from r²SCAN in VASP, lined up by the atoms' potentials in each slab's middle, and followed to the interface along any field there.", "check_against_measurements": {"summary": "The valence offsets were compared with published measurements on 103 pairs, whatever face was measured, and the conduction offsets on 40, many of them derived from measured gaps. They were 0.91 and 0.93 eV off (root mean square). Half of the valence offsets were within 0.38 eV, but 19 missed by over 1 eV, and the worst by 3.9 eV. Sorted afterwards, those with a face that is said to be made neutral by a partly filled plane, or with a warning of a field, did no better than predicting no change, and those with a gap of over 6 eV were about 1.2 eV off. The work and the dipole are unchecked. About a fifth of the library was added after this comparison: most of its magnets, ordered alloys and semimetals, every crystal of over 24 atoms, and those with Pr, Nd or a noble gas.", "properties": {"valence offset": {"bar": "missed, with a mean error in a change of 0.92 eV, against a bar of 0.35 and 1.76 for predicting no change", "least_change_taken_as_resolved": "0.95 eV"}, "conduction offset": {"bar": "missed, with a mean error in a change of 0.70 eV, against a bar of 0.35 and 1.42 for predicting no change", "least_change_taken_as_resolved": "0.95 eV"}}}, "known_limit": "Our DFT code often warns that a k-mesh, which is shifted off Γ, lacks the crystal's symmetry. For 107 bulk crystals with that warning, the HSE06 gaps were within 0.1 eV of VASP's. Its effect on the slabs is untested.", "warnings": ["Nothing tests how far the two crystals would react in time, or whether this interface could be grown. Other faces, endings or oxygen contents can give very different values."], "caution": "Some of these results are doubtful; see the notes after them.", "substrate": {"formula": "La2Hf2O7", "space_group": "Fd-3m", "lattice_lengths_A": [10.736, 10.736, 10.736], "face": "(110)", "cells_in_the_ending": 1, "outer_planes_before_relaxing": "O₂, LaHf at 0.3 Å, O₂ at 0.7 Å, La₂Hf₂O₆ at 2.2 Å (the cut goes through a plane of O₄, and leaves it partly filled, with O₂)", "on_the_relaxed_bare_face": "each element's outermost atom lies at a depth of 0.0 Å for O, 0.2 Å for La and 0.3 Å for Hf", "hse06_gap_eV": 5.9, "r2scan_rvv10_gap_without_spin_orbit_coupling_eV": 4.76, "spin_orbit_coupling_included": true, "bare_ionisation_energy_eV": 6.66, "bare_electron_affinity_eV": 0.76}, "film": {"formula": "BeTe", "space_group": "F-43m", "lattice_lengths_A": [5.645, 5.645, 5.645], "face": "(110)", "cells_in_the_ending": 1, "outer_planes_before_relaxing": "BeTe, BeTe at 2.0 Å", "on_the_relaxed_bare_face": "each element's outermost atom lies at a depth of 0.0 Å for Te and 0.7 Å for Be", "note": "The lattice lengths are the unstrained crystal's, and the bare levels the strained film's.", "hse06_gap_eV": 2.38, "r2scan_rvv10_gap_without_spin_orbit_coupling_eV": 2.3, "spin_orbit_coupling_included": true, "bare_ionisation_energy_eV": 5.22, "bare_electron_affinity_eV": 2.84}, "fit": "4 cells of BeTe(110) on 1 of La₂Hf₂O₇(110), with [1-10] along [1-10], in 81.5 Å² and 190 atoms; the film is strained by −4.9% and −4.9% in the plane and +3.1% along its normal", "values": {"valence_offset_eV": 3.19, "conduction_offset_eV": -0.33, "work_of_separation_J_per_m2": 0.97, "shortest_distance_across_A": 1.53, "interface_dipole_eV": 1.75, "alignment": "straddling (type I), with the lower conduction edge in BeTe and the higher valence edge in BeTe"}, "standard_errors": {}, "definitions": {"valence_offset_eV": "The film's valence edge less the substrate's.", "conduction_offset_eV": "The film's conduction edge less the substrate's.", "work_of_separation_J_per_m2": "The energy to part the interface into two relaxed slabs, with the film still strained.", "shortest_distance_across_A": "The shortest distance between an atom of the substrate and one of the film.", "interface_dipole_eV": "How far joining raises the film's levels against the substrate's, from where a common vacuum level puts them."}, "search": ["the learned potential PET-MAD, with D3's dispersion, relaxed 32 placings, and has a work of separation of 1.02 J/m² for this one", "La₂Hf₂O₇ ends, before relaxing and in one cell of its face, in O₂, LaHf at 0.3 Å, O₂ at 0.7 Å, La₂Hf₂O₆ at 2.2 Å (the cut goes through a plane of O₄, and leaves it partly filled, with O₂)", "BeTe ends, before relaxing and in one cell of its face, in BeTe, BeTe at 2.0 Å"], "other_endings": [], "bonding": "shortest distance across 1.53 Å (Be–O, the film's atom first); contacts within 1.17 times their covalent radii and 0.7 Å of both atoms' shortest: Be–O 2.5 per nm² at 1.53–1.54 Å, Te–La 2.5 per nm² at 3.19–3.76 Å, Te–Hf 1.2 per nm² at 3.22 Å", "structure": {"cell_A": [[7.592, 0.0, 0.0], [0.0, 10.736, 0.0], [0.0, 0.0, 53.76]], "symbols": "O O La Hf O O La La Hf Hf O O O O O O O O O O La La Hf Hf O O O O La La Hf Hf O O O O O O O O O O La La Hf Hf O O O O La La Hf Hf O O O O O O O O O O La La Hf Hf O O O O La La Hf Hf O O O O O O O O O O La La Hf Hf O O O O La La Hf Hf O O O O O O O O La Hf O O Be Te Be Te Be Te Be Te Be Te Be Te Be Te Be Te Be Te Be Te Be Te Be Te Be Te Be Te Be Te Be Te Be Te Be Te Be Te Be Te Be Te Be Te Be Te Be Te Be Te Be Te Be Te Be Te Be Te Be Te Be Te Be Te Be Te Be Te Be Te Be Te Be Te Be Te Be Te Be Te", "substrate_atoms": 110, "positions_from_the_learned_potential_A": [[5.9, 8.11, 6.91], [1.69, 8.11, 6.91], [3.79, 9.57, 7.12], [7.59, 9.23, 7.25], [1.48, 0.01, 7.47], [6.12, 0.01, 7.47], [1.92, 6.7, 8.88], [5.67, 6.7, 8.88], [1.8, 1.2, 9.07], [5.79, 1.2, 9.07], [3.79, 8.3, 8.94], [0.0, 5.51, 9.02], [0.0, 2.12, 9.0], [3.8, 0.72, 8.75], [0.0, 8.55, 9.07], [3.8, 5.18, 8.99], [1.58, 10.7, 10.57], [2.26, 2.7, 10.44], [5.34, 2.7, 10.43], [6.01, 10.7, 10.58], [7.59, 4.04, 10.74], [3.8, 9.26, 10.98], [7.59, 9.32, 10.96], [3.79, 4.1, 10.76], [6.01, 8.07, 11.25], [5.35, 5.36, 11.26], [2.24, 5.36, 11.26], [1.58, 8.07, 11.25], [5.69, 1.34, 12.78], [1.9, 1.34, 12.78], [5.69, 6.71, 12.78], [1.9, 6.71, 12.78], [7.59, 2.68, 12.78], [3.8, 10.74, 12.78], [3.8, 7.57, 12.78], [0.0, 5.85, 12.78], [3.8, 3.16, 12.78], [0.0, 10.26, 12.78], [5.35, 5.37, 14.34], [6.03, 8.05, 14.34], [1.56, 8.05, 14.34], [2.24, 5.37, 14.34], [3.8, 9.39, 14.68], [0.0, 4.03, 14.68], [3.8, 4.03, 14.68], [0.0, 9.39, 14.68], [2.24, 2.68, 15.02], [1.56, 10.74, 15.02], [6.03, 10.74, 15.02], [5.35, 2.68, 15.02], [1.9, 6.71, 16.58], [5.69, 6.71, 16.58], [1.9, 1.34, 16.58], [5.69, 1.34, 16.58], [3.8, 8.05, 16.58], [0.0, 5.37, 16.58], [0.0, 2.2, 16.58], [3.8, 0.48, 16.58], [0.0, 8.53, 16.58], [3.8, 4.89, 16.58], [1.56, 0.0, 18.14], [2.24, 2.68, 18.14], [5.35, 2.68, 18.14], [6.03, 0.0, 18.14], [0.0, 4.03, 18.48], [3.8, 9.39, 18.48], [0.0, 9.39, 18.48], [3.8, 4.03, 18.48], [6.03, 8.05, 18.82], [5.35, 5.37, 18.82], [2.24, 5.37, 18.82], [1.56, 8.05, 18.82], [5.66, 1.41, 20.34], [1.92, 1.4, 20.32], [5.71, 6.68, 20.36], [1.89, 6.67, 20.36], [0.0, 2.7, 20.41], [3.79, 10.72, 20.39], [3.8, 7.57, 20.38], [7.59, 5.85, 20.35], [3.8, 3.19, 20.4], [7.59, 10.24, 20.38], [5.38, 5.38, 21.93], [6.02, 8.03, 21.96], [1.55, 8.08, 21.87], [2.24, 5.37, 21.9], [3.75, 9.2, 22.19], [0.02, 4.09, 22.39], [3.8, 4.13, 22.37], [7.58, 9.31, 22.2], [2.25, 2.75, 22.66], [1.59, 10.71, 22.53], [5.98, 10.71, 22.52], [5.36, 2.74, 22.63], [1.97, 6.56, 24.6], [5.66, 6.65, 24.3], [1.83, 1.26, 23.98], [5.77, 1.26, 23.97], [3.76, 8.18, 24.29], [0.03, 5.54, 24.13], [0.0, 2.14, 24.13], [3.8, 0.83, 24.34], [0.03, 8.57, 24.19], [3.81, 5.15, 24.17], [1.57, 10.73, 25.53], [6.05, 10.72, 25.51], [3.81, 9.7, 26.04], [0.01, 9.48, 25.92], [5.97, 8.28, 26.5], [1.65, 8.31, 26.56], [0.02, 10.1, 46.14], [5.71, 8.98, 46.85], [5.72, 7.88, 44.67], [0.02, 1.08, 44.53], [0.02, 10.53, 42.49], [5.72, 9.12, 42.54], [5.72, 7.87, 40.48], [0.02, 1.09, 40.48], [0.02, 10.55, 38.42], [5.72, 9.14, 38.42], [5.72, 7.87, 36.36], [0.02, 1.09, 36.36], [0.02, 10.55, 34.31], [5.72, 9.14, 34.3], [5.71, 7.93, 32.19], [0.02, 1.03, 32.25], [0.02, 10.44, 30.21], [5.72, 9.0, 30.0], [5.85, 7.45, 27.76], [0.02, 1.08, 28.15], [0.02, 4.73, 46.14], [5.71, 3.61, 46.85], [5.72, 2.51, 44.67], [0.02, 6.44, 44.53], [0.02, 5.16, 42.49], [5.72, 3.76, 42.54], [5.72, 2.5, 40.48], [0.02, 6.46, 40.48], [0.02, 5.18, 38.42], [5.72, 3.77, 38.42], [5.72, 2.5, 36.36], [0.02, 6.46, 36.36], [0.02, 5.18, 34.31], [5.72, 3.77, 34.3], [5.7, 2.42, 32.34], [0.02, 6.53, 32.27], [0.03, 5.22, 30.26], [5.71, 3.86, 30.43], [5.78, 2.28, 28.8], [0.04, 5.87, 27.98], [3.82, 10.1, 46.14], [1.92, 8.98, 46.85], [1.92, 7.88, 44.67], [3.82, 1.08, 44.53], [3.82, 10.53, 42.49], [1.92, 9.12, 42.54], [1.92, 7.87, 40.48], [3.82, 1.09, 40.48], [3.82, 10.55, 38.42], [1.92, 9.14, 38.42], [1.92, 7.87, 36.36], [3.82, 1.09, 36.36], [3.82, 10.55, 34.31], [1.92, 9.14, 34.3], [1.93, 7.92, 32.2], [3.82, 0.99, 32.22], [3.83, 10.44, 30.12], [1.92, 9.01, 30.02], [1.79, 7.51, 27.84], [3.81, 1.32, 28.16], [3.82, 4.73, 46.14], [1.92, 3.61, 46.85], [1.92, 2.51, 44.67], [3.82, 6.44, 44.53], [3.82, 5.16, 42.49], [1.92, 3.76, 42.54], [1.92, 2.5, 40.48], [3.82, 6.46, 40.48], [3.82, 5.18, 38.42], [1.92, 3.77, 38.42], [1.92, 2.5, 36.36], [3.82, 6.46, 36.36], [3.82, 5.18, 34.31], [1.92, 3.77, 34.3], [1.94, 2.42, 32.35], [3.82, 6.51, 32.25], [3.81, 5.26, 30.14], [1.93, 3.85, 30.44], [1.85, 2.27, 28.8], [3.81, 6.15, 27.86]], "relaxed_positions_A": [[5.9, 8.11, 6.91], [1.69, 8.11, 6.91], [3.79, 9.57, 7.12], [7.59, 9.23, 7.25], [1.48, 0.01, 7.47], [6.12, 0.01, 7.47], [1.92, 6.7, 8.88], [5.67, 6.7, 8.88], [1.8, 1.2, 9.07], [5.79, 1.2, 9.07], [3.79, 8.3, 8.94], [0.0, 5.51, 9.02], [0.0, 2.12, 9.0], [3.8, 0.72, 8.75], [0.0, 8.55, 9.07], [3.8, 5.18, 8.99], [1.58, 10.7, 10.57], [2.26, 2.7, 10.44], [5.34, 2.7, 10.43], [6.01, 10.7, 10.58], [7.59, 4.04, 10.74], [3.8, 9.26, 10.98], [7.59, 9.32, 10.96], [3.79, 4.1, 10.76], [6.01, 8.07, 11.25], [5.35, 5.36, 11.26], [2.24, 5.36, 11.26], [1.58, 8.07, 11.25], [5.69, 1.34, 12.78], [1.9, 1.34, 12.78], [5.69, 6.71, 12.78], [1.9, 6.71, 12.78], [7.59, 2.68, 12.78], [3.8, 10.74, 12.78], [3.8, 7.57, 12.78], [0.0, 5.85, 12.78], [3.8, 3.16, 12.78], [0.0, 10.26, 12.78], [5.35, 5.37, 14.34], [6.03, 8.05, 14.34], [1.56, 8.05, 14.34], [2.24, 5.37, 14.34], [3.8, 9.39, 14.68], [0.0, 4.03, 14.68], [3.8, 4.03, 14.68], [0.0, 9.39, 14.68], [2.24, 2.68, 15.02], [1.56, 10.74, 15.02], [6.03, 10.74, 15.02], [5.35, 2.68, 15.02], [1.9, 6.71, 16.58], [5.69, 6.71, 16.58], [1.9, 1.34, 16.58], [5.69, 1.34, 16.58], [3.8, 8.05, 16.58], [0.0, 5.37, 16.58], [0.0, 2.2, 16.58], [3.8, 0.48, 16.58], [0.0, 8.53, 16.58], [3.8, 4.89, 16.58], [1.56, 0.0, 18.14], [2.24, 2.68, 18.14], [5.35, 2.68, 18.14], [6.03, 0.0, 18.14], [0.0, 4.03, 18.48], [3.8, 9.39, 18.48], [0.0, 9.39, 18.48], [3.8, 4.03, 18.48], [6.03, 8.05, 18.82], [5.35, 5.37, 18.82], [2.24, 5.37, 18.82], [1.56, 8.05, 18.82], [5.67, 1.4, 20.35], [1.93, 1.4, 20.34], [5.7, 6.68, 20.37], [1.89, 6.68, 20.37], [0.01, 2.71, 20.4], [3.79, 10.73, 20.39], [3.8, 7.57, 20.38], [7.59, 5.87, 20.34], [3.8, 3.19, 20.39], [7.58, 10.24, 20.38], [5.39, 5.38, 21.94], [6.02, 8.03, 21.97], [1.55, 8.08, 21.86], [2.24, 5.35, 21.89], [3.73, 9.23, 22.21], [0.04, 4.07, 22.41], [3.8, 4.13, 22.38], [7.59, 9.3, 22.21], [2.26, 2.73, 22.66], [1.58, 10.71, 22.53], [6.0, 10.71, 22.53], [5.35, 2.73, 22.63], [1.98, 6.54, 24.65], [5.68, 6.68, 24.23], [1.83, 1.25, 23.99], [5.77, 1.25, 23.97], [3.75, 8.17, 24.28], [0.04, 5.55, 24.13], [0.01, 2.14, 24.1], [3.8, 0.73, 24.27], [0.03, 8.57, 24.2], [3.81, 5.14, 24.17], [1.55, 10.73, 25.53], [6.06, 10.74, 25.52], [3.81, 9.69, 26.04], [0.0, 9.47, 25.94], [5.94, 8.29, 26.51], [1.66, 8.32, 26.59], [0.01, 10.08, 46.23], [5.7, 8.96, 46.94], [5.71, 7.86, 44.75], [0.01, 1.06, 44.62], [0.01, 10.52, 42.58], [5.71, 9.11, 42.63], [5.7, 7.85, 40.56], [0.01, 1.07, 40.56], [0.01, 10.54, 38.51], [5.7, 9.13, 38.51], [5.7, 7.85, 36.45], [0.01, 1.07, 36.45], [0.01, 10.54, 34.39], [5.7, 9.13, 34.39], [5.69, 7.91, 32.27], [0.01, 1.02, 32.32], [-0.0, 10.44, 30.28], [5.7, 9.01, 30.08], [5.81, 7.44, 27.77], [0.01, 1.04, 28.19], [0.01, 4.72, 46.23], [5.7, 3.59, 46.94], [5.71, 2.49, 44.75], [0.01, 6.43, 44.62], [0.01, 5.15, 42.58], [5.71, 3.74, 42.63], [5.7, 2.48, 40.56], [0.01, 6.44, 40.56], [0.01, 5.17, 38.51], [5.7, 3.76, 38.51], [5.7, 2.48, 36.45], [0.01, 6.44, 36.45], [0.01, 5.17, 34.39], [5.7, 3.76, 34.39], [5.69, 2.42, 32.41], [0.01, 6.51, 32.35], [0.01, 5.22, 30.31], [5.7, 3.84, 30.49], [5.78, 2.28, 28.82], [0.02, 5.9, 28.03], [3.81, 10.08, 46.23], [1.91, 8.96, 46.94], [1.91, 7.86, 44.75], [3.81, 1.06, 44.62], [3.81, 10.52, 42.58], [1.91, 9.11, 42.63], [1.91, 7.85, 40.56], [3.81, 1.07, 40.56], [3.81, 10.54, 38.51], [1.91, 9.13, 38.51], [1.91, 7.85, 36.45], [3.81, 1.07, 36.45], [3.81, 10.54, 34.39], [1.91, 9.13, 34.39], [1.92, 7.91, 32.28], [3.81, 1.0, 32.3], [3.81, 10.44, 30.22], [1.9, 9.02, 30.1], [1.79, 7.52, 27.89], [3.8, 1.29, 28.21], [3.81, 4.72, 46.23], [1.91, 3.59, 46.94], [1.91, 2.49, 44.75], [3.81, 6.43, 44.62], [3.81, 5.15, 42.58], [1.91, 3.74, 42.63], [1.91, 2.48, 40.56], [3.81, 6.44, 40.56], [3.81, 5.17, 38.51], [1.91, 3.76, 38.51], [1.91, 2.48, 36.45], [3.81, 6.44, 36.45], [3.81, 5.17, 34.39], [1.91, 3.76, 34.39], [1.92, 2.42, 32.42], [3.81, 6.49, 32.32], [3.8, 5.24, 30.21], [1.91, 3.83, 30.49], [1.83, 2.28, 28.82], [3.79, 6.12, 27.92]], "largest_force_eV_per_A": 0.058}, "notes_on_the_results": {"warnings": ["La₂Hf₂O₇'s bare levels, and so the dipole, are those of its partly filled plane, and may be far from a real surface's. So may the line-up, where the crystals hardly bond."]}, "run_times": ["structure search with the learned potential PET-MAD and D3 (190 atoms): 419 s on 16 vCPUs (Intel Xeon).", "r²SCAN+rVV10 potentials and edges of a bulk crystal in our DFT code, 2 runs (2 to 22 atoms): 4 to 9 s each on 16 vCPUs (AMD EPYC).", "HSE06 band edges of a bulk crystal in our DFT code (22 atoms): 20 s on 60 vCPUs (AMD EPYC).", "HSE06 band edges of a bulk crystal in our DFT code (2 atoms): 6 s on 16 vCPUs (Intel Xeon).", "r²SCAN+rVV10 relaxation of a slab in our DFT code, 3 runs (80 to 190 atoms): 65 to 377 s each on 16 vCPUs (AMD EPYC, Intel Xeon).", "r²SCAN+rVV10 single point of a slab in our DFT code, 3 runs (80 to 190 atoms): 70 to 429 s each on 16 vCPUs (AMD EPYC, Intel Xeon)."]}